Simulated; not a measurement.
{"property": "segregation of a dopant, solute or vacancy to a planar fault", "host": "AlN", "host_structure": "wurtzite", "fault": "inversion domain boundary of the type IDB* on (1 0 -1 0)", "guest": "Sb on a site of N, neutral", "series": ["Guests on sites of N at the inversion domain boundary of the type IDB* on (1 0 -1 0) in wurtzite AlN"], "definition": "A segregation energy is that of the cell with the guest at a site, less that with it at the reference, 9.0 Å from the fault's middle. A negative one means that the fault binds the guest. The two elements change places across the boundary, and one side is shifted by c/2, so that as built no like atoms bond. The record is for this charge alone, which needn't be the stable one.", "method": "r²SCAN, with plane waves and PAW, in a fixed periodic cell of 336 sites, in which the faults lie 19 Å apart and the guest 9.3 Å from its images. The learned potential PET-MAD, which knows no charge, relaxed 24 starts, with the guest or its neighbours pushed off each site. r²SCAN relaxed every atom, from each ideal site and from a form off it, shaken and without symmetry. The plane waves faded out smoothly about a cutoff of 510 eV, with Gaussian smearing of 0.01 eV, and energies are taken to zero width. The k-mesh was 2×2×1, shifted off Γ. The DFT code's search for lower electronic states ran on each final structure, and included magnetic ones. HSE06 and PBEsol repeated the main sites as single points on r²SCAN's structures, at 480 and 480 eV. The structures were scaled by 1.002 for PBEsol, which brings the pure host to that functional's own volume. There is no spin–orbit coupling, and no vibration or temperature. Neighbours are listed out to 2.30 Å, or to 1.22 times the nearest one's distance if that is more.", "known_errors": "No segregation energy has been checked against a measurement. Wider or longer cells moved ten guests' energies by 0.003 eV (3%) on average, and at most by 0.019. A search with about three times the starts, and harder shakes, changed one of 32 cases drawn at random by over 0.01 eV: an interstitial H, by 0.08. None of those guests had a lone pair.", "segregation_energy_on_the_site_nearest_the_fault's_middle_eV": {"r2SCAN": 0.177, "HSE06": 0.208, "PBEsol": 0.154}, "agreement": "The methods agree on the sign. They span 0.054, or 30% of their mean size.", "lowest_site_near_the_fault": {"height_ang": -3.6, "segregation_energy_eV": {"r2SCAN": -0.06, "HSE06": -0.057, "PBEsol": -0.052}}, "sites": [{"height_ang": -0.94, "segregation_energy_eV": {"r2SCAN": 0.177, "HSE06": 0.208, "PBEsol": 0.154}, "r2SCAN": {"without_the_guest": {"neighbours_ang": "2 Al at 1.871, 1 Al at 1.883, 1 Al at 1.921", "bader_charge_e": -2.5}, "neighbours_ang": "2 Al at 2.331, 1 Al at 2.340, 1 Al at 2.488, 1 Al at 2.785", "move_off_the_site_ang": 0.2, "bader_charge_e": -2.22, "gap_on_a_mesh_that_misses_the_band_edges_eV": 3.75}}, {"height_ang": -1.81, "segregation_energy_eV": {"r2SCAN": 0.08, "HSE06": 0.084, "PBEsol": 0.085}, "r2SCAN": {"without_the_guest": {"neighbours_ang": "2 Al at 1.874, 2 Al at 1.892", "bader_charge_e": -2.51}, "neighbours_ang": "2 Al at 2.341, 1 Al at 2.384, 1 Al at 2.413", "move_off_the_site_ang": 0.19, "bader_charge_e": -2.2, "gap_on_a_mesh_that_misses_the_band_edges_eV": 3.97}}, {"height_ang": -3.6, "segregation_energy_eV": {"r2SCAN": -0.06, "HSE06": -0.057, "PBEsol": -0.052}, "r2SCAN": {"without_the_guest": {"neighbours_ang": "2 Al at 1.887, 2 Al at 1.897", "bader_charge_e": -2.5}, "neighbours_ang": "2 Al at 2.353, 1 Al at 2.373, 1 Al at 2.414", "move_off_the_site_ang": 0.12, "bader_charge_e": -2.19, "gap_on_a_mesh_that_misses_the_band_edges_eV": 3.78}}, {"height_ang": -4.5, "segregation_energy_eV": {"r2SCAN": 0.001}, "r2SCAN": {"without_the_guest": {"neighbours_ang": "3 Al at 1.888, 1 Al at 1.901", "bader_charge_e": -2.5}, "neighbours_ang": "2 Al at 2.352, 1 Al at 2.361, 1 Al at 2.413", "move_off_the_site_ang": 0.14, "bader_charge_e": -2.19, "gap_on_a_mesh_that_misses_the_band_edges_eV": 3.8}}, {"height_ang": -7.19, "segregation_energy_eV": {"r2SCAN": 0.001}, "r2SCAN": {"without_the_guest": {"neighbours_ang": "3 Al at 1.888, 1 Al at 1.900", "bader_charge_e": -2.5}, "neighbours_ang": "2 Al at 2.352, 1 Al at 2.359, 1 Al at 2.413", "move_off_the_site_ang": 0.13, "bader_charge_e": -2.2, "gap_on_a_mesh_that_misses_the_band_edges_eV": 3.83}}, {"height_ang": 8.98, "role": "the reference", "stands_at_eV": 0.0, "r2SCAN": {"without_the_guest": {"neighbours_ang": "3 Al at 1.888, 1 Al at 1.900", "bader_charge_e": -2.5}, "neighbours_ang": "2 Al at 2.352, 1 Al at 2.359, 1 Al at 2.413", "move_off_the_site_ang": 0.13, "bader_charge_e": -2.19, "gap_on_a_mesh_that_misses_the_band_edges_eV": 3.82}}], "relaxation_volume_at_the_reference_from_the_cell's_pressure_r2SCAN_ang3": 24.3, "clean_fault_r2SCAN": {"energy_mJ_per_m2": 245, "expansion_along_the_normal_ang": 0.029, "volume_for_each_site_ang3": 10.42}, "perfect_crystal_r2SCAN": {"space_group": "P6_3mc (186)", "unstrained_cell_to_which_the_indices_refer": {"a_ang": 3.107, "b_ang": 3.107, "c_ang": 4.979, "alpha": 90.0, "beta": 90.0, "gamma": 120.0}, "bulk_modulus_at_fixed_shape_and_sites_GPa": 211, "unstrained_gap_eV": 4.91}, "structures_r2SCAN": {"about": "The atoms are those nearest the guest, in Å from it, with z along the fault's normal.", "cell_ang": [[9.321, 0.0, 0.0], [0.0, 9.958, 0.0], [0.0, 0.0, 37.73]], "at_a_height_of_-0.94_ang": ["Sb 0.000 0.000 0.000", "Al -1.911 -0.592 -1.196", "Al 1.911 -0.592 -1.196", "Al 0.000 0.504 2.286", "Al 0.000 2.488 0.004", "Al 0.000 -2.783 -0.099", "N 0.000 2.391 1.939", "N -1.649 -2.458 -1.063", "N 1.649 -2.458 -1.063", "N 3.181 0.180 -0.088", "N -3.181 0.180 -0.088", "N -1.605 -0.255 2.844", "N 1.605 -0.255 2.844", "N -1.624 0.155 -2.879", "N 1.624 0.155 -2.879", "N 0.000 -2.792 1.822", "N -1.589 2.768 -0.973", "N 1.589 2.768 -0.973"], "at_the_reference": ["Sb 0.000 0.000 0.000", "Al 1.859 0.872 1.147", "Al -1.859 0.872 1.147", "Al 0.000 0.876 -2.191", "Al 0.000 -2.413 0.030", "Al 0.000 3.118 0.029", "N 0.000 -2.535 -1.866", "N 1.625 -2.535 0.991", "N -1.625 -2.535 0.991", "N 3.178 0.123 0.052", "N -3.178 0.123 0.052", "N 1.601 0.128 -2.812", "N -1.601 0.128 -2.812", "N 1.625 0.126 2.849", "N -1.625 0.126 2.849", "N 0.000 2.740 -1.868", "N 1.621 2.739 0.993", "N -1.620 2.739 0.993"]}, "run_times": ["r²SCAN relaxation of the perfect crystal, in the DFT code (4 atoms): 10 s on 8 vCPUs (AMD EPYC).", "a search of a boundary's structures on the learned potential PET-MAD (56 atoms): 50 s on 16 vCPUs (AMD EPYC).", "r²SCAN relaxation of a fault, with single points of it and of the perfect crystal, in the DFT code (56 atoms): 285 s on 16 vCPUs (AMD EPYC).", "a search of a guest's sites and forms on the learned potential PET-MAD (336 atoms): 287 s on 16 vCPUs (Intel Xeon).", "r²SCAN runs of the wide cell without a guest, in the DFT code, 2 runs (336 atoms): 24 to 100 s each on 16 vCPUs (AMD EPYC, Intel Xeon).", "r²SCAN relaxation and single point of a guest at one site, in the DFT code, 12 runs (336 atoms): 277 to 887 s each on 16 vCPUs (AMD EPYC, AMD EPYC 9R45, Intel Xeon).", "HSE06 single points on r²SCAN's structures, in the DFT code (336 atoms): 79 s on one H100.", "PBEsol search for the perfect crystal's volume, in the DFT code (4 atoms): 4 s on 8 vCPUs (AMD EPYC).", "PBEsol single points on r²SCAN's structures, in the DFT code, 4 runs (336 atoms): 110 to 292 s each on 16 vCPUs (AMD EPYC, Intel Xeon, Intel Xeon 6975P-C)."]}